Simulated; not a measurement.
{"formula": "CmMo2O7F", "space_group": "P2/c", "property": "Bader charges", "method": {"name": "r²SCAN, with Bader's analysis of the density", "program": "our DFT code", "known_error": "In our tests on over 100 crystals, our DFT code's and VASP's mean charges of an element differed by 0.01 e in the median, and by about 0.3 e at most, in perchlorates, where our DFT code's match a calculation with all the electrons."}, "notes": ["Sites are numbered by element in the order of the structure's list, and are given only where an element's atoms differ by 0.05 e or more.", "A Bader charge is not an oxidation state: in a salt it's usually smaller, and in an alloy it also counts how the atoms share the space.", "Our own script averages the atoms' charges, and gives any maximum of the density on a bond between two like atoms of a non-metal or metalloid to those atoms.", "The values leave out spin–orbit coupling.", "The remaining notes are on the crystal's structure and ground state.", "Nearly all the compounds of Cm from which the hull is built are copies of like elements' compounds, so a missing competing phase is likelier than usual.", "The gap in r²SCAN is typically 20 to 30% too narrow, by our tests.", "With spin–orbit coupling a gap in r²SCAN is usually too narrow, so it needn't be nearer the real one than the gap without.", "r²SCAN can choose the wrong magnetic order, or give one to a crystal that really has none."], "caution": "The crystal's structure or ground state is in some doubt; see the notes after the results.", "values": {"mean_charges_e": {"Cm": 2.31, "Mo": 2.79, "O": -1.02, "F": -0.77}, "charges_of_unlike_sites_e": {"O1": -1.16, "O2": -1.14, "O3": -0.98, "O4": -0.86}, "mean_basin_volumes_Å3": {"Cm": 17.1, "Mo": 9.7, "O": 15.8, "F": 17.8}}, "structure": {"cell": {"a": 4.476, "b": 6.728, "c": 11.41, "beta": 90.69}, "sites": [["Cm", "2e", 0, 0.1928, 0.25], ["Mo", "4g", 0.1057, 0.3388, 0.5955], ["O", "2e", 0, 0.5591, 0.25], ["O", "4g", 0.0014, 0.3541, 0.4364], ["O", "4g", 0.0198, 0.0918, 0.6264], ["O", "4g", 0.4846, 0.3489, 0.5988], ["F", "2f", 0.5, 0.2048, 0.25]], "relaxed_in": "r²SCAN", "starting_structure": "a guess, made by putting other elements into another crystal's structure, with its cell estimated from like compounds, by learned potentials and a fit to DFT's volumes"}, "ground_state": {"method": "r²SCAN", "program": "our DFT code", "energy_above_hull_meV_per_atom": 18, "magnetic_order": "antiferromagnetic"}, "notes_on_the_results": {"notes": ["The basins leave out 4% of the cell, where the density is under 0.001 electrons per bohr³.", "The remaining notes are on the crystal's structure and ground state.", "The ground state's band edges weren't searched for again with spin–orbit coupling, so its gap with that may be too wide."]}, "run_times": {"this_property": ["Our DFT code, r²SCAN single point with Bader charges (44 atoms, 56 k-points, spin-polarised): 76 s on 16 vCPUs (Intel Xeon)."]}}